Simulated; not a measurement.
{"formula": "SrCa4Co2N4", "space_group": "P4/ncc", "property": "Bader charges", "method": {"name": "r²SCAN, with Bader's analysis of the density", "program": "our DFT code", "known_error": "In our tests on over 100 crystals, our DFT code's and VASP's mean charges of an element differed by 0.01 e in the median, and by about 0.3 e at most, in perchlorates, where our DFT code's match a calculation with all the electrons."}, "notes": ["A Bader charge is not an oxidation state: in a salt it's usually smaller, and in an alloy it also counts how the atoms share the space.", "Our own script averages the atoms' charges, and gives any maximum of the density on a bond between two like atoms of a non-metal or metalloid to those atoms.", "The remaining notes are on the crystal's structure and ground state.", "r²SCAN can choose the wrong magnetic order, or give one to a crystal that really has none."], "caution": "The crystal's structure or ground state is in some doubt; see the notes after the results.", "values": {"mean_charges_e": {"Sr": 1.43, "Ca": 1.42, "Co": 0.02, "N": -1.79}, "mean_basin_volumes_Å3": {"Sr": 21.1, "Ca": 14.0, "Co": 23.2, "N": 19.5}}, "structure": {"origin_choice": 2, "cell": {"a": 8.17, "c": 12.077}, "sites": [["Sr", "4c", 0.25, 0.25, 0.1539], ["Ca", "16g", 0.0804, 0.6314, 0.0946], ["Co", "8f", 0.0919, 0.9081, 0.25], ["N", "16g", 0.0582, 0.6334, 0.8938]], "relaxed_in": "r²SCAN", "starting_structure": "a guess, made by putting other elements into another crystal's structure, and relaxing or resizing it with learned potentials"}, "ground_state": {"method": "r²SCAN", "program": "our DFT code", "energy_above_hull_meV_per_atom": 0, "magnetic_order": "antiferromagnetic"}, "notes_on_the_results": {"notes": ["The remaining notes are on the crystal's structure and ground state.", "Without a U, the gap in r²SCAN of a compound with moments on an open d shell can be several times too narrow."]}, "run_times": {"this_property": ["Our DFT code, r²SCAN single point with Bader charges (44 atoms, 75 k-points, spin-polarised): 4.3 min on 16 vCPUs (Intel Xeon)."]}}